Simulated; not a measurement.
{"title": "Diffusion of He through C49 TiSi₂, as an interstitial", "series": ["He in silicides, between the sites", "Light impurities in C49 TiSi₂, between the sites"], "method": "Plane-wave PAW DFT in VASP 6.6.1, in a neutral periodic cell of the ideal crystal, of fixed size, with no spin–orbit coupling. The supercells have no spin, though PBEsol tested the guest's main structures for a moment. The learned potentials PET-MAD-S 1.6 and PET-OMAD-S 1.0 proposed structures and shaped the optimiser's steps, and give none of the values. r²SCAN relaxed them with quicker settings: a coarse 2×2×2 k-mesh, a smearing of 0.2 eV, a cutoff of 400 eV, and softer PAW datasets, some with fewer semicore shells. Those also gave the guest's force constants, by central differences with the host held still. Its final energies are single points at 500 eV, with the recommended or harder datasets, on a 5×5×5 mesh in the coarse mesh's density (Harris's energy), extrapolated from a smearing of 0.1 eV to none. For those each structure was given any symmetry that it had within 0.1 Å, and stretched to those datasets' lattice, which was relaxed at 800 eV. r²SCAN+rVV10, PBEsol and RPBE gave single points at those structures on the coarse mesh, stretched to each one's own lattice (for r²SCAN+rVV10 only to first order, by the pressure), and take r²SCAN's correction for the mesh and its force constants. Each relaxed its own gases and elements.", "search": "Between them the potentials found 16 forms and tried 100 paths. r²SCAN's runs on those that could matter numbered 27 for single points, 1 for relaxations and 12 for searches for saddles. Each new saddle that converged was followed down to its ends. Twenty random cases were searched again, harder and from another seed but with the same potentials. They gave no path that was over 0.02 eV (1%) lower. The guest may push out a host atom that stays near, but the crystal has no other defect. In a real film, grain boundaries are often much faster than the lattice.", "definitions": "A migration barrier is the highest saddle of the lowest path found on which the guest can travel without end in those directions, over its lowest form. Directions are on the conventional cell's three axes. The diffusivity is a lone interstitial's, from harmonic transition-state theory for each hop found, summed over the crystal's network of them. It counts only the guest's own vibrations, and leaves out the host's, tunnelling, recrossing, expansion, melting and changes of phase. The theory fails where a barrier is under a few kT, and an error of 0.1 eV is 0.75 decades at 400 °C. The activation energy and D₀ are those of the tangent to ln D against 1/kT. The permeability is the interstitials' steady flux times a film's thickness, with 1 bar of each named gas on one side and no guest on the other. It assumes a dilute solution, surfaces in equilibrium with the gases, and that no compound of the guest forms, so under a reactive gas it's only a coefficient, to be scaled down to the guest's real activity. A relaxation volume is the defect's swelling of the crystal at a fixed shape: the rise in the cell's pressure times its volume, over the bulk modulus for an even scaling of the perfect crystal. A free crystal's can differ much where the crystal is anisotropic or its atoms shift under pressure, and a small one even in sign. The strain energy is roughly what the even swelling would release, and hasn't been taken off.", "known_errors": "We found no sound measurement for this sort of guest and host, so these values are unchecked. In tests, a still finer mesh moved barriers by up to 0.04 eV (3%) in eight cases, harder datasets at 600 eV by up to 0.01 eV (1%) in six, and a self-consistent density by as much in five. The fine mesh's own correction can be 0.2 eV (about 10%), so the path that the coarse one chose may not be quite the lowest. The cell's size wasn't tested. Relaxation volumes come from the coarse mesh, and were up to 12% off for five interstitials, and probably about 20% for copper's vacancy, though one doubtful test gave 50%. A hop that seemed to lie well under the highest had only one single point, which can miss its top.", "doubts": ["Some of these results are doubtful; see the notes after them."], "host": {"name": "C49 TiSi₂", "structure": "ZrSi₂ type (C49)", "space_group": "Cmcm (63)", "r²SCAN lattice constants, Å": [3.53, 13.537, 3.567], "r²SCAN bulk modulus, under a uniform stretch with no relaxation, GPa": 145, "supercell": "120 sites, about 13 Å or more from their images", "formation energy, eV per atom": {"r²SCAN": -0.54, "r²SCAN+rVV10": -0.57, "PBEsol": -0.67, "RPBE": -0.52}, "r²SCAN mean Bader charges, e": {"Ti": 1.23, "Si": -0.61}}, "traps": "In r²SCAN, the Si vacancy binds this guest by 2.37 eV. In r²SCAN, the Ti vacancy binds this guest by 2.95 eV. With vacancies in equilibrium, r²SCAN has at most about 10^-13 of the guests as interstitials at 400 °C. So a measured diffusivity would be that much lower, unless the guest moves faster with vacancies, which wasn't calculated. Such traps lower the effective diffusivity, but not the steady permeation by interstitials.", "values": {"migration barrier along [0 0 1], eV": {"static": {"r²SCAN": 0.82, "r²SCAN+rVV10": 0.83, "PBEsol": 0.89, "RPBE": 0.84}, "with zero-point energies": {"r²SCAN": 0.77, "r²SCAN+rVV10": 0.77, "PBEsol": 0.83, "RPBE": 0.79}}, "migration barrier within the (0 1 0) plane, eV": {"static": {"r²SCAN": 1.04, "r²SCAN+rVV10": 1.07, "PBEsol": 1.13, "RPBE": 1.07}, "with zero-point energies": {"r²SCAN": 1.01, "r²SCAN+rVV10": 1.03, "PBEsol": 1.09, "RPBE": 1.03}}, "migration barrier in all three dimensions, eV": {"static": {"r²SCAN": 1.67, "r²SCAN+rVV10": 1.7, "PBEsol": 1.63, "RPBE": 1.58}, "with zero-point energies": {"r²SCAN": 1.61, "r²SCAN+rVV10": 1.65, "PBEsol": 1.57, "RPBE": 1.52}}, "agreement": "r²SCAN, r²SCAN+rVV10, PBEsol and RPBE put the lowest static barrier from 0.82 to 0.89 eV, a spread of 9% of r²SCAN's value.", "diffusivity in the fastest direction": {"direction, in r²SCAN at 400 °C": "along [0 0 1]", "log₁₀ D, with D in m²/s": {"100 °C": {"r²SCAN": -17.0, "r²SCAN+rVV10": -17.1, "PBEsol": -17.8, "RPBE": -17.2}, "400 °C": {"r²SCAN": -12.1, "r²SCAN+rVV10": -12.2, "PBEsol": -12.6, "RPBE": -12.3}, "800 °C": {"r²SCAN": -9.9, "r²SCAN+rVV10": -9.9, "PBEsol": -10.2, "RPBE": -10.0}}, "activation energy at 400 °C, eV": {"r²SCAN": 0.81, "r²SCAN+rVV10": 0.82, "PBEsol": 0.87, "RPBE": 0.83}, "log₁₀ D₀ at 400 °C, with D₀ in m²/s": {"r²SCAN": -6.1, "r²SCAN+rVV10": -6.1, "PBEsol": -6.1, "RPBE": -6.1}}, "diffusivity in the slowest direction": {"direction, in r²SCAN at 400 °C": "along [0 1 0]", "log₁₀ D, with D in m²/s": {"100 °C": {"r²SCAN": -26.8, "r²SCAN+rVV10": -27.3, "PBEsol": -26.4, "RPBE": -25.7}, "400 °C": {"r²SCAN": -16.8, "r²SCAN+rVV10": -17.0, "PBEsol": -16.7, "RPBE": -16.2}, "800 °C": {"r²SCAN": -12.1, "r²SCAN+rVV10": -12.3, "PBEsol": -12.1, "RPBE": -11.8}}, "activation energy at 400 °C, eV": {"r²SCAN": 1.68, "r²SCAN+rVV10": 1.71, "PBEsol": 1.63, "RPBE": 1.59}, "log₁₀ D₀ at 400 °C, with D₀ in m²/s": {"r²SCAN": -4.2, "r²SCAN+rVV10": -4.2, "PBEsol": -4.5, "RPBE": -4.3}}, "log₁₀ of the permeability in the fastest direction, in atoms m⁻¹ s⁻¹": {"under He": {"100 °C": {"r²SCAN": -51.5, "r²SCAN+rVV10": -51.4, "PBEsol": -48.7, "RPBE": -50.3}, "400 °C": {"r²SCAN": -21.6, "r²SCAN+rVV10": -21.5, "PBEsol": -20.0, "RPBE": -20.9}, "800 °C": {"r²SCAN": -7.7, "r²SCAN+rVV10": -7.7, "PBEsol": -6.7, "RPBE": -7.3}}}}, "the lowest form, in r²SCAN": {"form": "The guest lies 1.72 Å from the nearest site, which is one of Si.", "guest's nearest atoms' distances, Å": {"Si": [1.98, 2.08, 2.08, 2.09, 2.09]}, "guest's Bader charge, e": -0.2, "guest's Bader volume, Å³": 3.8, "quanta of the guest's vibrations, meV": [87, 89, 97], "relaxation volume, Å³": 8.3, "strain energy of the fixed cell, eV": 0.02, "atoms around the guest (x y z from it, Å)": "Si 0.00 -1.98 0.00; Si 1.85 0.93 0.00; Si -1.85 0.93 0.00; Si 0.00 0.94 -1.87; Si 0.00 0.94 1.87; Ti -1.77 -1.12 -1.79; Ti -1.77 -1.12 1.79; Ti 1.77 -1.12 -1.79; Ti 1.77 -1.12 1.79; Ti 0.00 2.88 0.00"}, "the highest saddle for travel along [0 0 1], in r²SCAN": {"on a hop in which": "the guest moves 1.77 Å", "form": "The guest lies 1.66 Å from the nearest site, which is one of Ti.", "guest's nearest atoms' distances, Å": {"Ti": [1.81, 1.81], "Si": [2.26, 2.26, 2.26, 2.26]}, "guest's Bader charge, e": -0.16, "guest's Bader volume, Å³": 3.7, "quanta of the guest's vibrations across the path, meV": [71, 90], "relaxation volume, Å³": 9.9, "strain energy of the fixed cell, eV": 0.03, "atoms around the guest (x y z from it, Å)": "Ti 0.00 1.56 -0.92; Ti 0.00 -1.56 0.92; Si -1.87 0.88 0.91; Si -1.87 -0.88 -0.91; Si 1.87 0.88 0.91; Si 1.87 -0.88 -0.91; Ti 0.00 1.41 2.64; Ti 0.00 -1.41 -2.64; Si -1.76 0.77 -2.65; Si -1.76 -0.77 2.65; Si 1.76 0.77 -2.65; Si 1.76 -0.77 2.65"}, "the highest saddle for travel in all three dimensions, in r²SCAN": {"on a hop in which": "the guest moves 2.84 Å", "form": "The guest lies 1.43 Å from the nearest site, which is one of Si.", "guest's nearest atoms' distances, Å": {"Si": [1.93, 2.07, 2.07, 2.24], "Ti": [1.99]}, "guest's Bader charge, e": -0.19, "guest's Bader volume, Å³": 4.0, "quanta of the guest's vibrations across the path, meV": [81, 84], "relaxation volume, Å³": 12.5, "strain energy of the fixed cell, eV": 0.04, "atoms around the guest (x y z from it, Å)": "Si 0.00 0.24 -1.91; Ti 0.00 -1.94 0.42; Si -2.02 0.11 0.43; Si 2.02 0.11 0.43; Si 0.00 0.05 2.24; Si 0.00 2.65 0.36; Ti 1.78 2.03 -1.44; Ti -1.78 2.03 -1.44; Si -1.75 -2.48 -1.41; Si 1.75 -2.48 -1.41; Ti 1.77 2.05 2.15; Ti -1.77 2.05 2.15"}, "path": {"about": "These hops can be repeated without end, with any steps between forms that differ by under 0.35 Å, which are taken to have no barrier and aren't listed. Energies here are r²SCAN's with the quicker settings, which can be 0.1 eV or more off, over form A, which is the lowest. A form with no energy wasn't fully relaxed in DFT, and its shape may be a learned potential's. A is in none of these hops, so the barrier includes their forms' height over it, and reaching them from A may cost more.", "forms": {"A": {"energy, eV": 0.0, "form": "The guest lies 1.72 Å from the nearest site, which is one of Si.", "guest's nearest atoms' distances, Å": {"Si": [1.98, 2.08, 2.08, 2.09, 2.09]}}, "B": {"energy, eV": null, "form": "The guest lies 1.29 Å from the nearest site, which is one of Ti.", "guest's nearest atoms' distances, Å": {"Ti": [1.62]}}}, "hops": [{"from": "B", "to": "B", "in which": "the guest moves 1.77 Å", "top, eV": 0.82}]}, "notes_on_the_results": {"doubts": ["The hop that limits travel within the (0 1 0) plane has no final energy, so that barrier is rougher."]}, "run_times": ["a perfect crystal, relaxed in r²SCAN in VASP, 4 runs (2 to 6 atoms): 74 to 1,802 s each on 32 vCPUs (AMD EPYC, Intel Xeon).", "a perfect crystal, relaxed in PBEsol in VASP, 3 runs (2 to 6 atoms): 35 to 1,110 s each on 32 vCPUs (AMD EPYC).", "a perfect crystal, relaxed in RPBE in VASP, 3 runs (2 to 6 atoms): 33 to 1,062 s each on 32 vCPUs (AMD EPYC, Intel Xeon).", "a perfect crystal, relaxed in r²SCAN+rVV10 in VASP, 3 runs (2 to 6 atoms): 77 to 1,292 s each on 32 vCPUs (AMD EPYC, Intel Xeon).", "a reference gas, relaxed in r²SCAN in VASP, with its vibrations (1 atoms): 48 s on 16 vCPUs (AMD EPYC).", "a reference gas, relaxed in PBEsol in VASP, with its vibrations (1 atoms): 33 s on 16 vCPUs (AMD EPYC).", "a reference gas, relaxed in RPBE in VASP, with its vibrations (1 atoms): 43 s on 16 vCPUs (AMD EPYC).", "a reference gas, relaxed in r²SCAN+rVV10 in VASP, with its vibrations (1 atoms): 65 s on 16 vCPUs (AMD EPYC).", "single points in r²SCAN and r²SCAN+rVV10 in VASP, with Bader charges by critic2, and r²SCAN's levels on the fine mesh, 8 runs (120 to 121 atoms): 3,521 to 10,111 s each on 32 vCPUs (AMD EPYC, Intel Xeon).", "a PBEsol single point in VASP, on the coarse mesh, 8 runs (120 to 121 atoms): 474 to 849 s each on 16 vCPUs (AMD EPYC, Intel Xeon).", "a RPBE single point in VASP, on the coarse mesh, 8 runs (120 to 121 atoms): 540 to 916 s each on 16 vCPUs (AMD EPYC, Intel Xeon).", "a search for forms and paths with the learned potential PET-MAD-S 1.6, which only proposes structures (121 atoms): 790 s on 8 vCPUs (Intel Xeon).", "a search for forms and paths with the learned potential PET-OMAD-S 1.0, which only proposes structures (121 atoms): 683 s on 8 vCPUs (AMD EPYC).", "the choice of the next runs, with any further paths from the learned potential PET-MAD-S 1.6, 9 runs: 2 to 237 s each on 4 vCPUs (AMD EPYC, Intel Xeon).", "a r²SCAN single point in VASP, to screen a proposed structure, 27 runs (121 atoms): 506 to 1,478 s each on 16 vCPUs (AMD EPYC, Intel Xeon).", "a r²SCAN relaxation in VASP, with the guest's force constants (121 atoms): 3,677 s on 32 vCPUs (Intel Xeon).", "a r²SCAN search for a saddle in VASP, with the guest's force constants and a descent to its ends, 9 runs (121 atoms): 2,283 to 10,852 s each on 32 vCPUs (AMD EPYC, Intel Xeon).", "a r²SCAN search for a saddle in VASP, from an elastic band, with the guest's force constants and a descent to its ends, 3 runs (121 atoms): 15,013 to 19,742 s each on 32 vCPUs (AMD EPYC).", "PBEsol single points in VASP, with and without spin, 2 runs (121 atoms): 1,483 to 1,721 s each on 16 vCPUs (AMD EPYC)."]}